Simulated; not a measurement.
{"formula": "Fr3IrH6", "space_group": "Fm-3m", "property": "orbital make-up of the electronic states", "method": {"name": "r²SCAN, with Löwdin's projections of the states", "program": "our DFT code", "known_error": "In our tests on 61 crystals, our DFT code and VASP agreed within 0.05 eV on a centre and 1 point on a share nine times in ten, but another choice of orbitals often changes a share by 10 to 60% of itself, and typically moves a centre by 0.1 eV, or by 0.3 for an early metal's d and 0.7 for a metal's p."}, "notes": ["Our DFT code projects the states on free atoms' orbitals, made orthogonal by Löwdin's method, and our own script averages over energy, so counts and shares are approximate.", "A shell's centre is the mean energy of the middle 80% of its filled states, over all its element's atoms, and its marks are the means around their 10% and 90% points. Its count includes its share of the bonds, so a formally empty shell has one too.", "Energies are from the valence-band top, and states are counted down to −12 eV. A shell may have gaps between its marks, so its centre is a mean and needn't be a level. Weight in a distant band can pull a mark far out, and the centre too.", "The shares of the highest filled and the lowest empty state are means over any states that are degenerate with them. Those within 0.3 eV can differ, since a flatter band nearby can outweigh that state.", "These states are calculated without spin–orbit coupling, which would split Ir 5d.", "The remaining notes are on the crystal's structure and ground state.", "Nearly all the compounds of Fr from which the hull is built are copies of like elements' compounds, so a missing competing phase is likelier than usual.", "The gap in r²SCAN is typically 20 to 30% too narrow, by our tests.", "With spin–orbit coupling a gap in r²SCAN is usually too narrow, so it needn't be nearer the real one than the gap without."], "caution": "Some of these results are doubtful; see the notes after them.", "structure": {"cell": {"a": 9.285}, "sites": [["Fr", "4a", 0, 0, 0], ["Fr", "8c", 0.25, 0.25, 0.25], ["Ir", "4b", 0.5, 0.5, 0.5], ["H", "24e", 0.319, 0, 0]], "relaxed_in": "r²SCAN", "starting_structure": "a guess, made by putting other elements into another crystal's structure, with its cell estimated from like compounds, by learned potentials and a fit to DFT's volumes"}, "values": {"filled_shells": {"Ir 5d": {"electrons_per_atom": 8.1, "centre_eV": -0.99, "lower_mark_eV": -3.9, "upper_mark_eV": 0.0}, "H 1s": {"electrons_per_atom": 1.4, "centre_eV": -2.34, "lower_mark_eV": -5.4, "upper_mark_eV": -1.1}}, "shares_within_0.3_eV_of_the_valence_band_top_percent": {"Ir 5d": 96, "H 1s": 1, "the rest": 3}, "shares_within_0.3_eV_of_the_conduction_band_bottom_percent": {"Ir 5d": 16, "H 1s": 13, "the rest": 71}, "shares_of_the_highest_filled_state_percent": {"Ir 5d": 98, "the rest": 2}, "shares_of_the_lowest_empty_state_percent": {"Ir 5d": 21, "H 1s": 20, "the rest": 59}}, "ground_state": {"method": "r²SCAN", "program": "our DFT code", "energy_above_hull_meV_per_atom": 0, "magnetic_order": "none"}, "notes_on_the_results": {"notes": ["The rest of the states lies in shells that aren't named, such as most elements' outer s, or in no orbital, as between the atoms. At the conduction-band bottom it is so large that the named shells are a poor description. Most metals' empty p shells aren't projected on, so their neighbours' counts and shares take in part of that weight."]}, "run_times": {"this_property": ["Our DFT code, r²SCAN single point with density of states (10 atoms, 5×5×5 k-mesh, 11×11×11 k-mesh for the density of states): 9 s on 16 vCPUs (Intel Xeon)."]}}